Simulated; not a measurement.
{"formula": "Rb2La2IrO7", "space_group": "R-3c", "property": "orbital make-up of the electronic states", "method": {"name": "r²SCAN, with Löwdin's projections of the states", "program": "our DFT code", "known_error": "In our tests on 61 crystals, our DFT code and VASP agreed within 0.05 eV on a centre and 1 point on a share nine times in ten, but another choice of orbitals often changes a share by 10 to 60% of itself, and typically moves a centre by 0.1 eV, or by 0.3 for an early metal's d and 0.7 for a metal's p."}, "notes": ["Our DFT code projects the states on free atoms' orbitals, made orthogonal by Löwdin's method, and our own script averages over energy, so counts and shares are approximate.", "A shell's centre is the mean energy of the middle 80% of its filled states, over all its element's atoms, and its marks are the means around their 10% and 90% points. Its count includes its share of the bonds, so a formally empty shell has one too.", "What a shell has below the lowest energy that is counted, as in the 2s bands of N, O and F, is left out, so its count can be short.", "Energies are from the valence-band top, and states are counted down to −12 eV, or −17 for Rb 4p. A shell may have gaps between its marks, so its centre is a mean and needn't be a level. Weight in a distant band can pull a mark far out, and the centre too.", "The shares of the highest filled and the lowest empty state are means over any states that are degenerate with them. Those within 0.3 eV can differ, since a flatter band nearby can outweigh that state.", "The rest of the states lies in shells that aren't named, such as most elements' outer s, or in no orbital, as between the atoms. Most metals' empty p shells aren't projected on, so their neighbours' counts and shares take in part of that weight.", "The d shell of La is wide enough to take in part of the neighbours' states, so its weight in the filled states can be too high.", "The f shell of La is empty in the free atom, so its count is mixed in from other states, and its weight in the filled states depends much on the projection.", "These states are calculated without spin–orbit coupling, which would split Ir 5d and Rb 4p.", "The remaining notes are on the crystal's structure and ground state.", "With spin–orbit coupling a gap in r²SCAN is usually too narrow, so it needn't be nearer the real one than the gap without.", "The magnetic orders were compared without spin–orbit coupling, which is strong on Ir, and can change which is lowest.", "r²SCAN can choose the wrong magnetic order, or give one to a crystal that really has none."], "caution": "The crystal's structure or ground state is in some doubt; see the notes after the results.", "values": {"filled_shells": {"Rb 4p": {"electrons_per_atom": 5.9, "centre_eV": -9.66, "lower_mark_eV": -10.3, "upper_mark_eV": -8.9}, "La 5d": {"electrons_per_atom": 1.2, "centre_eV": -2.34, "lower_mark_eV": -5.4, "upper_mark_eV": -0.7}, "La 4f": {"electrons_per_atom": 0.2, "centre_eV": -1.51, "lower_mark_eV": -4.0, "upper_mark_eV": -0.5}, "Ir 5d": {"electrons_per_atom": 6.0, "centre_eV": -4.85, "lower_mark_eV": -6.1, "upper_mark_eV": -0.2}, "O 2p": {"electrons_per_atom": 4.9, "centre_eV": -2.16, "lower_mark_eV": -5.3, "upper_mark_eV": -0.6}}, "shares_within_0.3_eV_of_the_valence_band_top_percent": {"O 2p": 60, "Ir 5d": 32, "La 5d": 3, "La 4f": 1, "the rest": 4}, "shares_within_0.3_eV_of_the_conduction_band_bottom_percent": {"Ir 5d": 49, "O 2p": 42, "La 5d": 4, "La 4f": 1, "the rest": 3}, "shares_of_the_highest_filled_state_percent": {"O 2p": 60, "Ir 5d": 33, "La 5d": 2, "La 4f": 1, "the rest": 3}, "shares_of_the_lowest_empty_state_percent": {"Ir 5d": 49, "O 2p": 40, "La 5d": 6, "La 4f": 1, "the rest": 4}}, "structure": {"cell": {"a": 5.763, "c": 39.646}, "sites": [["Rb", "12c", 0, 0, 0.087], ["La", "12c", 0, 0, 0.1918], ["Ir", "6b", 0, 0, 0], ["O", "6a", 0, 0, 0.25], ["O", "36f", 0.0183, 0.4345, 0.1929]], "relaxed_in": "r²SCAN", "starting_structure": "a guess, made by putting other elements into another crystal's structure, and relaxing or resizing it with learned potentials"}, "ground_state": {"method": "r²SCAN", "program": "our DFT code", "energy_above_hull_meV_per_atom": 0, "magnetic_order": "antiferromagnetic"}, "notes_on_the_results": {"notes": ["The highest energy at which Rb 4p holds most of the states is −9.04 eV, and the next band begins 2.75 eV above that.", "The remaining notes are on the crystal's structure and ground state.", "The ground state's band edges weren't searched for again with spin–orbit coupling, so its gap with that may be too wide.", "Without a U, the gap in r²SCAN of a compound with moments on an open d shell can be several times too narrow."]}, "run_times": {"this_property": ["Our DFT code, r²SCAN single point with density of states (48 atoms, 45 k-points, 300-point k-mesh for the density of states, spin-polarised): 4.8 min on 16 vCPUs (AMD EPYC)."]}}